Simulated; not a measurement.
{"formula": "BaRhSiN", "space_group": "P4/nmm", "property": "orbital make-up of the electronic states", "method": {"name": "r²SCAN, with Löwdin's projections of the states", "program": "our DFT code", "known_error": "In our tests on 61 crystals, our DFT code and VASP agreed within 0.05 eV on a centre and 1 point on a share nine times in ten, but another choice of orbitals often changes a share by 10 to 60% of itself, and typically moves a centre by 0.1 eV, or by 0.3 for an early metal's d and 0.7 for a metal's p."}, "notes": ["Our DFT code projects the states on free atoms' orbitals, made orthogonal by Löwdin's method, and our own script averages over energy, so counts and shares are approximate.", "A shell's centre is the mean energy of the middle 80% of its filled states, over all its element's atoms, and its marks are the means around their 10% and 90% points. Its count includes its share of the bonds, so a formally empty shell has one too.", "What a shell has below the lowest energy that is counted, as in the 2s bands of N, O and F, is left out, so its count can be short.", "Energies are from the Fermi level, and states are counted down to −12 eV, or −17 for Ba 5p. A shell may have gaps between its marks, so its centre is a mean and needn't be a level. Weight in a distant band can pull a mark far out, and the centre too.", "Densities of states are of both spins, and are converged to about 5%, except beside narrow peaks and in dips. Those at the Fermi level are averaged over about 0.1 eV, so beside a steep edge they take in its tail.", "The rest of the states lies in shells that aren't named, such as most elements' outer s, or in no orbital, as between the atoms. Most metals' empty p shells aren't projected on, so their neighbours' counts and shares take in part of that weight.", "The empty d shell of Ba is projected on for the shares, and not for the counts.", "The d shell of Ba is wide enough to take in part of the neighbours' states, so its weight at the Fermi level can be too high.", "These states are calculated without spin–orbit coupling, which would split Ba 5p."], "caution": "The crystal's structure or ground state is in some doubt; see the notes after the results.", "structure": {"origin_choice": 2, "cell": {"a": 4.125, "c": 8.666}, "sites": [["Ba", "2c", 0.25, 0.25, 0.3445], ["Rh", "2a", 0.75, 0.25, 0], ["Si", "2c", 0.25, 0.25, 0.8632], ["N", "2c", 0.25, 0.25, 0.6682]], "relaxed_in": "r²SCAN", "starting_structure": "a guess, made by putting other elements into another crystal's structure, and relaxing or resizing it with learned potentials"}, "values": {"filled_shells": {"Ba 5p": {"electrons_per_atom": 6.0, "centre_eV": -12.9, "lower_mark_eV": -13.8, "upper_mark_eV": -12.0}, "Rh 4d": {"electrons_per_atom": 8.5, "centre_eV": -2.94, "lower_mark_eV": -5.2, "upper_mark_eV": -1.6}, "Si 3p": {"electrons_per_atom": 2.2, "centre_eV": -4.07, "lower_mark_eV": -6.5, "upper_mark_eV": -2.0}, "N 2p": {"electrons_per_atom": 4.5, "centre_eV": -2.64, "lower_mark_eV": -4.5, "upper_mark_eV": -1.4}}, "states_at_the_fermi_level_per_eV_per_atom": 0.083, "mean_states_per_eV_per_atom_in_ranges_from_the_fermi_level": {"−1.5 to 0 eV": 0.26, "−0.3 to 0 eV": 0.078, "0 to 0.3 eV": 0.14, "0 to 1.5 eV": 0.29}, "shares_at_the_fermi_level_percent": {"Rh 4d": 37, "N 2p": 16, "Si 3p": 13, "Ba 5d": 9, "the rest": 25}, "states_at_the_fermi_level_per_eV_per_atom_of_its_element": {"Ba 5d": 0.029, "Rh 4d": 0.12, "Si 3p": 0.044, "N 2p": 0.055}}, "ground_state": {"method": "r²SCAN", "program": "our DFT code", "energy_above_hull_meV_per_atom": 0, "magnetic_order": "none"}, "notes_on_the_results": {"notes": ["Within 1.5 eV of the Fermi level the density of states, per eV and atom and averaged over about 0.1 eV, is highest (0.87) at the lower end of that range. Within 1.5 eV of the Fermi level it is lowest (0.061) at −0.05 eV.", "The remaining notes are on the crystal's structure and ground state.", "The ground state's bands, in r²SCAN, touch or overlap only slightly, and that functional can close a real gap."]}, "run_times": {"this_property": ["Our DFT code, r²SCAN single point with density of states, 2 runs (8 atoms, 324 k-points, 2,048-point k-mesh for the density of states): 12 to 13 s each on 16 vCPUs (AMD EPYC).", "Of these, the runs added for the analysis of the shells (methods run: r²SCAN) used 3.5 vCPU-minutes.", "Of these, the runs added for the analysis of the Fermi level (methods run: r²SCAN) used 3.2 vCPU-minutes.", "A calculation may also rest on runs that weren't added for it."]}}